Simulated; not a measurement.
{"formula": "Ra2ZnTeO6", "space_group": "Fm-3m", "property": "effective masses", "method": {"name": "r²SCAN without spin–orbit coupling or phonons, as the bare bands' conductivity masses, averaged over each edge's carriers at 300 K", "program": "The DFT code and BoltzTraP2 26.3.1"}, "notes": ["The distance to the next band is the least at one k-point, among the states within 0.1 eV of the edge.", "The remaining notes are on the crystal's structure and ground state.", "Nearly all the compounds of Ra from which the hull is built are copies of like elements' compounds, so a missing competing phase is likelier than usual.", "The gap of an oxide of Zn, Cd, In or tetravalent Sn in r²SCAN is often half the real one."], "caution": "Some of these results are doubtful; see the notes after them.", "values": {"electron_mass_mₑ": 0.21, "electron_density_of_states_mass_mₑ": 0.21, "effective_density_of_conduction_states_at_300_K_per_cm3": 2.4e+18, "conduction_bottom_at": "Γ", "distance_to_the_next_conduction_band_eV": "over 5", "hole_mass_mₑ": 2.6, "hole_density_of_states_mass_mₑ": 11, "effective_density_of_valence_states_at_300_K_per_cm3": 9.1e+20, "valence_top_at": "Γ", "distance_to_the_next_valence_band_eV": 0.0}, "structure": {"cell": {"a": 8.279}, "sites": [["Ra", "8c", 0.25, 0.25, 0.25], ["Zn", "4a", 0, 0, 0], ["Te", "4b", 0.5, 0.5, 0.5], ["O", "24e", 0.2638, 0, 0]], "relaxed_in": "r²SCAN", "starting_structure": "a guess, made by putting other elements into another crystal's structure, with its cell estimated from like compounds, by learned potentials and a fit to DFT's volumes"}, "ground_state": {"method": "r²SCAN", "program": "dft", "energy_above_hull_meV_per_atom": 0, "magnetic_order": "none"}, "notes_on_the_results": {"notes": ["Electrons, whose edge lies at Γ: 0.21 mₑ in all directions. Their density-of-states mass, with all bands and valleys, is 0.21 mₑ. At the edge's own wavevector, the next band lies 5.11 eV higher. Among the states within 0.1 eV of the edge, that vertical distance falls to about 5.01 eV.", "Three bands meet at the valence top, to within 5 meV.", "The gap of these bands, 1.18 eV, is well under HSE06's with spin–orbit coupling, 2.24, so a light band's mass is probably too light."], "on_the_method": {"known_error": "These bands' gap is far from HSE06's, which our tests don't cover, and a light band's mass can then be off by a factor of two or more."}}, "run_times": {"this_property": ["r²SCAN single point with band energies, 4 runs (10 atoms, 4×4×4 k-mesh): from 4 s (bands at 20 k-points) to 11 s (bands at 44 k-points) on 4 vCPUs, summing to 30 s.", "r²SCAN single point with band energies, 3 runs (10 atoms, 4×4×4 k-mesh): from 10 s (bands at 257 k-points) to 16 s (bands at 320 k-points) on 16 vCPUs (Intel Xeon), summing to 38 s.", "BoltzTraP2, band interpolation and Boltzmann transport (10 atoms, 7 bands, 404 irreducible k-points): 13 s on 4 vCPUs (AMD EPYC).", "Together these used 13 vCPU-minutes."]}}